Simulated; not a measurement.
{"material": "P6₃/mmc BN(0001) on Pbam Pb₃O₄(110)", "family": "junctions of semiconductors and insulators", "design": {"substrate": "Pb3O4", "film": "BN", "fit": 1}, "method": "One abrupt interface between two stoichiometric slabs in vacuum, at 0 K, with the film strained to the substrate. Indices are on the axes of each space group's standard setting. Each crystal was relaxed beforehand in r²SCAN+rVV10 in VASP. The learned potential PET-MAD ranked its faces and endings, and with D3 chose the arrangement, and but for magnetic metals and some other magnets set the film's thinning and inner displacements and each slab's far face, which DFT holds as they are. r²SCAN+rVV10 in our DFT code (PAW, 480 eV, dipole correction) relaxed up to 6 Å on each side of the interface, and the same atoms of each slab alone, for up to three pairs of endings. The values are those of the pair with the highest work of separation less the cost of its two cuts, which is the potential's less what the bare slabs gain in DFT. Band edges are those of the unstrained bulk crystals in HSE06, plus any spin–orbit shift from r²SCAN in VASP, lined up by the atoms' potentials in each slab's middle, and followed to the interface along any field there.", "check_against_measurements": {"summary": "The valence offsets were compared with published measurements on 103 pairs, whatever face was measured, and the conduction offsets on 40, many of them derived from measured gaps. They were 0.91 and 0.93 eV off (root mean square). Half of the valence offsets were within 0.38 eV, but 19 missed by over 1 eV, and the worst by 3.9 eV. Sorted afterwards, those with a face that is said to be made neutral by a partly filled plane, or with a warning of a field, did no better than predicting no change, and those with a gap of over 6 eV were about 1.2 eV off. The work and the dipole are unchecked. About a fifth of the library was added after this comparison: most of its magnets, ordered alloys and semimetals, every crystal of over 24 atoms, and those with Pr, Nd or a noble gas.", "properties": {"valence offset": {"bar": "missed, with a mean error in a change of 0.92 eV, against a bar of 0.35 and 1.76 for predicting no change", "least_change_taken_as_resolved": "0.95 eV"}, "conduction offset": {"bar": "missed, with a mean error in a change of 0.70 eV, against a bar of 0.35 and 1.42 for predicting no change", "least_change_taken_as_resolved": "0.95 eV"}}}, "warnings": ["Nothing tests how far the two crystals would react in time, or whether this interface could be grown. Other faces, endings or oxygen contents can give very different values."], "substrate": {"formula": "Pb3O4", "space_group": "Pbam", "lattice_lengths_A": [6.808, 9.883, 3.439], "face": "(110)", "cells_in_the_ending": 1, "outer_planes_before_relaxing": "Pb₂O, O at 0.5 Å, O₂ at 1.6 Å, Pb₂O at 2.0 Å", "on_the_relaxed_bare_face": "each element's outermost atom lies at a depth of 0.0 Å for O and 0.1 Å for Pb", "hse06_gap_eV": 1.74, "r2scan_rvv10_gap_without_spin_orbit_coupling_eV": 1.23, "spin_orbit_coupling_included": true, "bare_ionisation_energy_eV": 5.57, "bare_electron_affinity_eV": 3.83}, "film": {"formula": "BN", "space_group": "P6_3/mmc", "lattice_lengths_A": [2.502, 2.502, 6.471], "face": "(0001)", "cells_in_the_ending": 1, "outer_planes_before_relaxing": "BN, BN at 3.2 Å", "on_the_relaxed_bare_face": "each element's outermost atom lies at a depth of 0.0 Å for N and 0.0 Å for B", "note": "The lattice lengths are the unstrained crystal's, and the bare levels the strained film's.", "hse06_gap_eV": 5.52, "r2scan_rvv10_gap_without_spin_orbit_coupling_eV": 4.72, "spin_orbit_coupling_included": false, "bare_ionisation_energy_eV": 7.21, "bare_electron_affinity_eV": 1.69}, "fit": "14 cells of BN(0001) on 2 of Pb₃O₄(110), with [5-4-10] along [001], in 82.5 Å² and 280 atoms; the film is strained by +4.7% and +3.9% in the plane and +0.4% along its normal", "values": {"valence_offset_eV": -1.83, "conduction_offset_eV": 1.95, "work_of_separation_J_per_m2": 0.31, "shortest_distance_across_A": 3.14, "interface_dipole_eV": -0.19, "alignment": "straddling (type I), with the lower conduction edge in Pb₃O₄ and the higher valence edge in Pb₃O₄"}, "standard_errors": {}, "definitions": {"valence_offset_eV": "The film's valence edge less the substrate's.", "conduction_offset_eV": "The film's conduction edge less the substrate's.", "work_of_separation_J_per_m2": "The energy to part the interface into two relaxed slabs, with the film still strained.", "shortest_distance_across_A": "The shortest distance between an atom of the substrate and one of the film.", "interface_dipole_eV": "How far joining raises the film's levels against the substrate's, from where a common vacuum level puts them."}, "search": ["the learned potential PET-MAD, with D3's dispersion, relaxed 32 placings, and has a work of separation of 0.28 J/m² for this one", "Pb₃O₄ ends, before relaxing and in one cell of its face, in Pb₂O, O at 0.5 Å, O₂ at 1.6 Å, Pb₂O at 2.0 Å", "BN ends, before relaxing and in one cell of its face, in BN, BN at 3.2 Å"], "other_endings": [], "bonding": "shortest distance across 3.14 Å (B–O, the film's atom first); contacts within 1.17 times their covalent radii and 0.7 Å of both atoms' shortest: none", "structure": {"cell_A": [[6.878, 0.0, 0.0], [0.0, 12.001, 0.0], [0.0, 0.0, 53.76]], "symbols": "O Pb Pb O O O Pb Pb O O O Pb Pb O O Pb Pb O O O Pb Pb O O O Pb Pb O O Pb Pb O O O Pb Pb O O O Pb Pb O O Pb Pb O O O Pb Pb O O O Pb Pb O O Pb Pb O O O Pb Pb O O O Pb Pb O O Pb Pb O O O Pb Pb O O O Pb Pb O O Pb Pb O O O Pb Pb O O O Pb Pb O O Pb Pb O O O Pb Pb O O O Pb Pb O B N B N B N B N B N B N B N B N B N B N B N B N B N B N B N B N B N B N B N B N B N B N B N B N B N B N B N B N B N B N B N B N B N B N B N B N B N B N B N B N B N B N B N B N B N B N B N B N B N B N B N B N B N B N B N B N B N B N B N B N B N B N B N B N B N B N B N B N B N B N B N B N B N B N B N B N B N B N B N B N B N B N B N B N", "substrate_atoms": 112, "positions_from_the_learned_potential_A": [[6.88, 10.56, 6.57], [1.72, 3.04, 6.7], [1.72, 9.08, 6.78], [1.72, 5.42, 7.06], [1.72, 1.0, 8.03], [0.0, 3.39, 8.16], [6.88, 11.63, 8.39], [0.0, 5.6, 8.4], [6.88, 7.76, 8.67], [1.72, 10.24, 8.82], [1.72, 5.71, 9.85], [1.72, 2.17, 10.18], [1.72, 8.1, 10.23], [0.0, 0.59, 10.33], [0.0, 6.72, 12.13], [1.72, 11.21, 12.24], [1.72, 5.15, 12.33], [1.72, 1.62, 12.63], [1.72, 9.09, 13.64], [0.0, 11.58, 13.79], [0.0, 7.72, 14.04], [0.0, 1.72, 14.04], [0.0, 3.87, 14.3], [1.72, 6.36, 14.45], [1.72, 1.83, 15.46], [1.72, 10.3, 15.76], [1.72, 4.24, 15.84], [0.0, 8.73, 15.96], [0.0, 2.86, 17.73], [1.72, 7.34, 17.85], [1.72, 1.28, 17.94], [1.72, 9.76, 18.23], [1.72, 5.22, 19.24], [0.0, 7.71, 19.4], [0.0, 3.86, 19.65], [0.0, 9.86, 19.65], [0.0, 0.01, 19.9], [1.72, 2.5, 20.06], [1.72, 9.97, 21.07], [1.72, 6.44, 21.36], [1.72, 0.38, 21.45], [0.0, 4.86, 21.57], [6.87, 10.98, 23.38], [1.72, 3.48, 23.45], [1.72, 9.41, 23.49], [1.72, 5.85, 23.85], [1.7, 1.33, 24.88], [0.0, 3.8, 25.03], [6.87, 11.95, 25.31], [0.0, 5.95, 25.3], [6.88, 8.16, 25.5], [1.71, 10.58, 25.68], [1.72, 6.14, 26.64], [1.71, 2.52, 26.87], [1.71, 8.53, 26.94], [6.87, 1.02, 27.15], [3.44, 10.56, 6.57], [5.16, 3.04, 6.7], [5.16, 9.08, 6.78], [5.16, 5.42, 7.06], [5.16, 1.0, 8.03], [3.44, 3.39, 8.16], [3.44, 11.63, 8.39], [3.44, 5.6, 8.4], [3.44, 7.76, 8.67], [5.16, 10.24, 8.82], [5.16, 5.71, 9.85], [5.16, 2.17, 10.18], [5.16, 8.1, 10.23], [3.44, 0.59, 10.33], [3.44, 6.72, 12.13], [5.16, 11.21, 12.24], [5.16, 5.15, 12.33], [5.16, 1.62, 12.63], [5.16, 9.09, 13.64], [3.44, 11.58, 13.79], [3.44, 7.72, 14.04], [3.44, 1.72, 14.04], [3.44, 3.87, 14.3], [5.16, 6.36, 14.45], [5.16, 1.83, 15.46], [5.16, 10.3, 15.76], [5.16, 4.24, 15.84], [3.44, 8.73, 15.96], [3.44, 2.86, 17.73], [5.16, 7.34, 17.85], [5.16, 1.28, 17.94], [5.16, 9.76, 18.23], [5.16, 5.22, 19.24], [3.44, 7.71, 19.4], [3.44, 3.86, 19.65], [3.44, 9.86, 19.65], [3.44, 0.01, 19.9], [5.16, 2.5, 20.06], [5.16, 9.97, 21.07], [5.16, 6.44, 21.36], [5.16, 0.38, 21.45], [3.44, 4.86, 21.57], [3.44, 10.99, 23.38], [5.16, 3.48, 23.45], [5.16, 9.41, 23.48], [5.16, 5.85, 23.85], [5.16, 1.33, 24.88], [3.44, 3.8, 25.03], [3.43, 11.95, 25.31], [3.44, 5.95, 25.3], [3.42, 8.16, 25.5], [5.15, 10.57, 25.68], [5.16, 6.13, 26.64], [5.15, 2.51, 26.88], [5.15, 8.53, 26.93], [3.43, 1.03, 27.14], [5.19, 1.28, 47.19], [4.21, 0.14, 47.19], [4.19, 0.15, 43.79], [5.17, 1.29, 43.79], [5.17, 1.28, 40.35], [4.19, 0.14, 40.35], [4.19, 0.14, 37.11], [5.17, 1.28, 37.11], [5.19, 1.29, 33.68], [4.21, 0.14, 33.68], [4.2, 0.16, 30.25], [5.19, 1.31, 30.25], [0.28, 11.57, 47.19], [6.17, 10.42, 47.19], [6.16, 10.44, 43.79], [0.26, 11.58, 43.79], [0.26, 11.57, 40.35], [6.16, 10.42, 40.35], [6.16, 10.42, 37.11], [0.26, 11.57, 37.11], [0.28, 11.58, 33.68], [6.17, 10.44, 33.69], [6.17, 10.45, 30.26], [0.28, 11.59, 30.26], [2.73, 0.42, 47.19], [1.75, 11.28, 47.19], [1.74, 11.29, 43.79], [2.72, 0.44, 43.79], [2.72, 0.42, 40.35], [1.73, 11.28, 40.35], [1.74, 11.28, 37.11], [2.72, 0.42, 37.11], [2.74, 0.44, 33.68], [1.75, 11.29, 33.67], [1.75, 11.31, 30.28], [2.73, 0.45, 30.28], [6.66, 9.0, 47.19], [5.68, 7.85, 47.19], [5.67, 7.87, 43.79], [6.65, 9.01, 43.79], [6.65, 8.99, 40.35], [5.66, 7.85, 40.35], [5.67, 7.85, 37.11], [6.65, 9.0, 37.11], [6.67, 9.01, 33.68], [5.68, 7.86, 33.68], [5.68, 7.87, 30.28], [6.66, 9.02, 30.28], [2.24, 9.85, 47.19], [1.26, 8.71, 47.19], [1.24, 8.72, 43.79], [2.23, 9.86, 43.79], [2.22, 9.85, 40.35], [1.24, 8.71, 40.35], [1.24, 8.71, 37.11], [2.23, 9.85, 37.11], [2.24, 9.86, 33.68], [1.26, 8.72, 33.69], [1.26, 8.73, 30.28], [2.24, 9.88, 30.3], [4.7, 10.71, 47.19], [3.72, 9.57, 47.19], [3.7, 9.58, 43.79], [4.68, 10.72, 43.79], [4.68, 10.71, 40.35], [3.7, 9.57, 40.35], [3.7, 9.57, 37.11], [4.68, 10.71, 37.11], [4.7, 10.72, 33.69], [3.72, 9.57, 33.69], [3.72, 9.59, 30.29], [4.69, 10.74, 30.26], [6.17, 6.42, 47.19], [5.19, 5.28, 47.19], [5.17, 5.29, 43.79], [6.16, 6.44, 43.79], [6.16, 6.42, 40.35], [5.17, 5.28, 40.35], [5.17, 5.28, 37.11], [6.16, 6.42, 37.11], [6.17, 6.43, 33.68], [5.19, 5.29, 33.69], [5.19, 5.3, 30.26], [6.17, 6.45, 30.26], [1.75, 7.28, 47.19], [0.77, 6.14, 47.19], [0.75, 6.15, 43.79], [1.73, 7.29, 43.79], [1.73, 7.28, 40.35], [0.75, 6.14, 40.35], [0.75, 6.14, 37.11], [1.73, 7.28, 37.11], [1.75, 7.29, 33.68], [0.77, 6.14, 33.68], [0.77, 6.15, 30.27], [1.75, 7.3, 30.29], [4.21, 8.14, 47.19], [3.22, 7.0, 47.19], [3.21, 7.01, 43.79], [4.19, 8.15, 43.79], [4.19, 8.14, 40.35], [3.21, 6.99, 40.35], [3.21, 7.0, 37.11], [4.19, 8.14, 37.11], [4.21, 8.14, 33.68], [3.23, 7.0, 33.68], [3.23, 7.01, 30.29], [4.2, 8.16, 30.3], [5.68, 3.85, 47.19], [4.7, 2.71, 47.19], [4.68, 2.72, 43.79], [5.66, 3.86, 43.79], [5.66, 3.85, 40.35], [4.68, 2.71, 40.35], [4.68, 2.71, 37.11], [5.66, 3.85, 37.11], [5.68, 3.86, 33.69], [4.7, 2.72, 33.67], [4.71, 2.73, 30.26], [5.69, 3.88, 30.25], [1.26, 4.71, 47.19], [0.28, 3.57, 47.19], [0.26, 3.58, 43.79], [1.24, 4.72, 43.79], [1.24, 4.71, 40.35], [0.26, 3.57, 40.35], [0.26, 3.57, 37.11], [1.24, 4.71, 37.11], [1.26, 4.71, 33.68], [0.28, 3.57, 33.68], [0.28, 3.59, 30.26], [1.27, 4.73, 30.27], [3.71, 5.57, 47.19], [2.73, 4.42, 47.19], [2.72, 4.44, 43.79], [3.7, 5.58, 43.79], [3.7, 5.57, 40.35], [2.72, 4.42, 40.35], [2.72, 4.42, 37.11], [3.7, 5.57, 37.11], [3.72, 5.57, 33.68], [2.73, 4.43, 33.67], [2.74, 4.44, 30.26], [3.72, 5.58, 30.27], [0.77, 2.14, 47.19], [6.66, 1.0, 47.19], [6.65, 1.01, 43.79], [0.75, 2.15, 43.79], [0.75, 2.14, 40.35], [6.65, 0.99, 40.35], [6.65, 0.99, 37.11], [0.75, 2.14, 37.11], [0.77, 2.14, 33.69], [6.66, 1.0, 33.69], [6.67, 1.02, 30.23], [0.78, 2.16, 30.25], [3.22, 3.0, 47.19], [2.24, 1.85, 47.19], [2.23, 1.86, 43.79], [3.21, 3.01, 43.79], [3.21, 2.99, 40.35], [2.23, 1.85, 40.35], [2.23, 1.85, 37.11], [3.21, 3.0, 37.11], [3.22, 3.01, 33.68], [2.24, 1.86, 33.68], [2.25, 1.87, 30.27], [3.23, 3.01, 30.25]], "relaxed_positions_A": [[6.88, 10.56, 6.57], [1.72, 3.04, 6.7], [1.72, 9.08, 6.78], [1.72, 5.42, 7.06], [1.72, 1.0, 8.03], [0.0, 3.39, 8.16], [6.88, 11.63, 8.39], [0.0, 5.6, 8.4], [6.88, 7.76, 8.67], [1.72, 10.24, 8.82], [1.72, 5.71, 9.85], [1.72, 2.17, 10.18], [1.72, 8.1, 10.23], [0.0, 0.59, 10.33], [0.0, 6.72, 12.13], [1.72, 11.21, 12.24], [1.72, 5.15, 12.33], [1.72, 1.62, 12.63], [1.72, 9.09, 13.64], [0.0, 11.58, 13.79], [0.0, 7.72, 14.04], [0.0, 1.72, 14.04], [0.0, 3.87, 14.3], [1.72, 6.36, 14.45], [1.72, 1.83, 15.46], [1.72, 10.3, 15.76], [1.72, 4.24, 15.84], [0.0, 8.73, 15.96], [0.0, 2.86, 17.73], [1.72, 7.34, 17.85], [1.72, 1.28, 17.94], [1.72, 9.76, 18.23], [1.72, 5.22, 19.24], [0.0, 7.71, 19.4], [0.0, 3.86, 19.65], [0.0, 9.86, 19.65], [0.0, 0.01, 19.9], [1.72, 2.5, 20.06], [1.72, 9.97, 21.07], [1.72, 6.44, 21.36], [1.72, 0.38, 21.45], [0.0, 4.86, 21.57], [6.87, 10.99, 23.37], [1.72, 3.5, 23.46], [1.71, 9.43, 23.53], [1.72, 5.86, 23.85], [1.71, 1.34, 24.88], [0.0, 3.81, 25.03], [6.87, 11.96, 25.31], [-0.01, 5.96, 25.3], [6.88, 8.16, 25.51], [1.71, 10.58, 25.67], [1.71, 6.15, 26.64], [1.71, 2.5, 26.9], [1.72, 8.52, 26.97], [6.87, 1.01, 27.14], [3.44, 10.56, 6.57], [5.16, 3.04, 6.7], [5.16, 9.08, 6.78], [5.16, 5.42, 7.06], [5.16, 1.0, 8.03], [3.44, 3.39, 8.16], [3.44, 11.63, 8.39], [3.44, 5.6, 8.4], [3.44, 7.76, 8.67], [5.16, 10.24, 8.82], [5.16, 5.71, 9.85], [5.16, 2.17, 10.18], [5.16, 8.1, 10.23], [3.44, 0.59, 10.33], [3.44, 6.72, 12.13], [5.16, 11.21, 12.24], [5.16, 5.15, 12.33], [5.16, 1.62, 12.63], [5.16, 9.09, 13.64], [3.44, 11.58, 13.79], [3.44, 7.72, 14.04], [3.44, 1.72, 14.04], [3.44, 3.87, 14.3], [5.16, 6.36, 14.45], [5.16, 1.83, 15.46], [5.16, 10.3, 15.76], [5.16, 4.24, 15.84], [3.44, 8.73, 15.96], [3.44, 2.86, 17.73], [5.16, 7.34, 17.85], [5.16, 1.28, 17.94], [5.16, 9.76, 18.23], [5.16, 5.22, 19.24], [3.44, 7.71, 19.4], [3.44, 3.86, 19.65], [3.44, 9.86, 19.65], [3.44, 0.01, 19.9], [5.16, 2.5, 20.06], [5.16, 9.97, 21.07], [5.16, 6.44, 21.36], [5.16, 0.38, 21.45], [3.44, 4.86, 21.57], [3.43, 10.99, 23.37], [5.16, 3.5, 23.47], [5.15, 9.43, 23.53], [5.15, 5.86, 23.85], [5.15, 1.34, 24.88], [3.44, 3.81, 25.03], [3.43, 11.96, 25.31], [3.44, 5.96, 25.3], [3.43, 8.16, 25.52], [5.15, 10.58, 25.66], [5.15, 6.14, 26.65], [5.15, 2.49, 26.91], [5.16, 8.53, 26.96], [3.43, 1.01, 27.14], [5.19, 1.3, 46.94], [4.21, 0.16, 46.94], [4.2, 0.17, 43.54], [5.18, 1.31, 43.54], [5.18, 1.3, 40.1], [4.2, 0.15, 40.1], [4.2, 0.15, 36.85], [5.18, 1.3, 36.85], [5.2, 1.28, 33.59], [4.22, 0.14, 33.59], [4.19, 0.15, 30.28], [5.17, 1.3, 30.27], [0.28, 11.59, 46.94], [6.18, 10.44, 46.94], [6.16, 10.45, 43.54], [0.27, 11.6, 43.54], [0.26, 11.58, 40.1], [6.16, 10.44, 40.1], [6.16, 10.44, 36.85], [0.27, 11.59, 36.85], [0.29, 11.57, 33.6], [6.19, 10.43, 33.59], [6.16, 10.44, 30.31], [0.26, 11.58, 30.3], [2.74, 0.44, 46.94], [1.76, 11.3, 46.94], [1.74, 11.31, 43.54], [2.72, 0.45, 43.54], [2.72, 0.44, 40.1], [1.74, 11.3, 40.1], [1.74, 11.3, 36.85], [2.72, 0.44, 36.85], [2.75, 0.43, 33.59], [1.77, 11.29, 33.6], [1.73, 11.3, 30.31], [2.71, 0.44, 30.32], [6.67, 9.01, 46.94], [5.69, 7.87, 46.94], [5.67, 7.88, 43.54], [6.65, 9.03, 43.54], [6.65, 9.01, 40.1], [5.67, 7.87, 40.1], [5.67, 7.87, 36.85], [6.65, 9.01, 36.85], [6.68, 9.0, 33.6], [5.7, 7.86, 33.6], [5.67, 7.86, 30.32], [6.65, 9.01, 30.32], [2.25, 9.87, 46.94], [1.26, 8.73, 46.94], [1.25, 8.74, 43.54], [2.23, 9.88, 43.54], [2.23, 9.87, 40.1], [1.25, 8.73, 40.1], [1.25, 8.73, 36.85], [2.23, 9.87, 36.85], [2.26, 9.86, 33.6], [1.28, 8.72, 33.59], [1.25, 8.73, 30.33], [2.23, 9.87, 30.32], [4.7, 10.73, 46.94], [3.72, 9.59, 46.94], [3.71, 9.6, 43.54], [4.69, 10.74, 43.54], [4.69, 10.73, 40.1], [3.7, 9.58, 40.1], [3.71, 9.58, 36.85], [4.69, 10.73, 36.85], [4.71, 10.72, 33.6], [3.74, 9.57, 33.6], [3.7, 9.58, 30.32], [4.68, 10.72, 30.29], [6.18, 6.44, 46.94], [5.19, 5.3, 46.94], [5.18, 5.31, 43.54], [6.16, 6.45, 43.54], [6.16, 6.44, 40.1], [5.18, 5.3, 40.1], [5.18, 5.3, 36.85], [6.16, 6.44, 36.85], [6.19, 6.43, 33.6], [5.21, 5.28, 33.59], [5.17, 5.3, 30.29], [6.16, 6.44, 30.3], [1.76, 7.3, 46.94], [0.77, 6.16, 46.94], [0.76, 6.17, 43.54], [1.74, 7.31, 43.54], [1.74, 7.3, 40.1], [0.76, 6.15, 40.1], [0.76, 6.16, 36.85], [1.74, 7.3, 36.85], [1.77, 7.29, 33.6], [0.78, 6.14, 33.6], [0.75, 6.15, 30.3], [1.73, 7.3, 30.32], [4.21, 8.16, 46.94], [3.23, 7.01, 46.94], [3.21, 7.03, 43.54], [4.2, 8.17, 43.54], [4.2, 8.16, 40.1], [3.21, 7.01, 40.1], [3.21, 7.01, 36.85], [4.2, 8.16, 36.85], [4.22, 8.14, 33.6], [3.24, 7.0, 33.59], [3.21, 7.01, 30.31], [4.19, 8.15, 30.32], [5.69, 3.87, 46.94], [4.7, 2.73, 46.94], [4.69, 2.74, 43.54], [5.67, 3.88, 43.54], [5.67, 3.87, 40.1], [4.69, 2.73, 40.1], [4.69, 2.73, 36.85], [5.67, 3.87, 36.85], [5.69, 3.85, 33.59], [4.71, 2.71, 33.59], [4.68, 2.72, 30.3], [5.66, 3.87, 30.3], [1.26, 4.73, 46.94], [0.28, 3.58, 46.94], [0.27, 3.6, 43.54], [1.25, 4.74, 43.54], [1.25, 4.73, 40.1], [0.27, 3.58, 40.1], [0.27, 3.58, 36.85], [1.25, 4.73, 36.85], [1.27, 4.71, 33.59], [0.29, 3.57, 33.59], [0.26, 3.58, 30.3], [1.24, 4.72, 30.29], [3.72, 5.59, 46.94], [2.74, 4.44, 46.94], [2.72, 4.45, 43.54], [3.7, 5.6, 43.54], [3.7, 5.58, 40.1], [2.72, 4.44, 40.1], [2.72, 4.44, 36.85], [3.71, 5.58, 36.85], [3.73, 5.57, 33.6], [2.75, 4.43, 33.59], [2.72, 4.44, 30.29], [3.7, 5.58, 30.29], [0.77, 2.16, 46.94], [6.67, 1.01, 46.94], [6.65, 1.03, 43.54], [0.76, 2.17, 43.54], [0.76, 2.15, 40.1], [6.65, 1.01, 40.1], [6.65, 1.01, 36.85], [0.76, 2.16, 36.85], [0.78, 2.14, 33.59], [6.68, 1.0, 33.59], [6.65, 1.0, 30.27], [0.75, 2.15, 30.28], [3.23, 3.01, 46.94], [2.25, 1.87, 46.94], [2.23, 1.88, 43.54], [3.21, 3.02, 43.54], [3.21, 3.01, 40.1], [2.23, 1.87, 40.1], [2.23, 1.87, 36.85], [3.21, 3.01, 36.85], [3.24, 3.0, 33.59], [2.25, 1.86, 33.59], [2.23, 1.86, 30.3], [3.21, 3.01, 30.29]], "largest_force_eV_per_A": 0.137}, "notes_on_the_results": {"warnings": ["In the slab of BN, the elements' potentials have shifted from the bulk's by amounts that differ by 0.40 eV, and their mean places its edges."]}, "run_times": ["structure search with the learned potential PET-MAD and D3 (280 atoms): 1,040 s on 16 vCPUs (AMD EPYC).", "r²SCAN+rVV10 potentials and edges of a bulk crystal in our DFT code, 2 runs (4 to 14 atoms): 3 to 8 s each on 16 vCPUs (AMD EPYC).", "HSE06 band edges of a bulk crystal in our DFT code, 2 runs (4 to 14 atoms): 4 to 11 s each on 16 vCPUs (AMD EPYC, Intel Xeon).", "r²SCAN+rVV10 relaxation of a slab in our DFT code, 3 runs (112 to 280 atoms): 44 to 689 s each on 16 vCPUs (Intel Xeon).", "r²SCAN+rVV10 single point of a slab in our DFT code, 3 runs (112 to 280 atoms): 49 to 483 s each on 16 vCPUs (Intel Xeon)."]}